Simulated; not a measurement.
{"formula": "LaPtAgAl2", "space_group": "P4/nmm", "property": "plasma frequency and Fermi velocity", "method": {"name": "r²SCAN", "program": "The DFT code and BoltzTraP2 26.3.1", "known_error": "In our tests on 28 metals, its plasma frequencies missed the measured ones by 13% in the median and were mostly too high, most of all in the magnets Fe and FeSn, at 1.7 and 2.6 times the measured."}, "notes": ["BoltzTraP2 interpolated the bands from 654 irreducible k-points. The sums over the Fermi surface are at 300 K, without spin–orbit coupling. The plasma frequency is Drude's, unscreened. All electrons are taken to have one mean free path λ, which isn't calculated. Correlations that make electrons heavier are left out."], "structure": {"origin_choice": 2, "cell": {"a": 4.391, "c": 10.593}, "sites": [["La", "2c", 0.25, 0.25, 0.2602], ["Pt", "2c", 0.25, 0.25, 0.6248], ["Ag", "2a", 0.75, 0.25, 0], ["Al", "2b", 0.75, 0.25, 0.5], ["Al", "2c", 0.25, 0.25, 0.8585]], "relaxed_in": "r²SCAN", "starting_structure": "a guess, made by putting other elements into another crystal's structure, and relaxing or resizing it with learned potentials"}, "values": {"plasma_frequency_eV": 4.42, "rms_fermi_velocity_1e5_m_per_s": 5.09, "resistivity_times_mean_free_path_1e-16_ohm_m2": 13.6, "lowest_plasma_frequency_eV": 2.86, "highest_plasma_frequency_eV": 5.02, "resistivity_times_mean_free_path_along_best_axis_1e-16_ohm_m2": 10.4, "resistivity_times_mean_free_path_along_worst_axis_1e-16_ohm_m2": 33.7}, "ground_state": {"method": "r²SCAN", "program": "dft", "energy_above_hull_meV_per_atom": 3, "magnetic_order": "none"}, "notes_on_the_results": {"notes": ["The plasma frequency is 5.02 eV in the ab plane and 2.86 along c, with a root mean square of 4.42. On their own k-mesh, these sums have 0.59 states per eV and atom at the Fermi level.", "The resistivity times λ is 10.4 × 10⁻¹⁶ Ω m² in the ab plane and 33.7 along c, with a harmonic mean of 13.6."]}, "run_times": {"this_property": ["r²SCAN single point with band energies (10 atoms, 256 k-points, bands at 50 k-points): 13 s on 4 vCPUs (AMD EPYC).", "r²SCAN single point with band energies, 6 runs (10 atoms, 256 k-points): from 9 s (bands at 105 k-points) to 21 s (bands at 654 k-points) on 16 vCPUs (AMD EPYC), summing to 89 s.", "BoltzTraP2, band interpolation and Boltzmann transport, 4 runs (10 atoms): from 5 s (9 bands, 50 irreducible k-points) to 7 s (10 bands, 654 irreducible k-points) on 4 vCPUs (Intel Xeon), summing to 23 s.", "Together these used 26 vCPU-minutes."]}}